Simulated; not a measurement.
{"property": "nucleation of a metal on a surface: a small cluster, flat against heaped", "metal": "Ir", "atoms": 4, "substrate": "bare AlN(10-10)", "series": ["Ir clusters on bare AlN(10-10), by the number of atoms", "Clusters of 4 atoms on bare AlN(10-10), by the metal", "Clusters of 4 Ir atoms, by the substrate"], "slab": "The slab was cut from the bulk crystal, with 4 bilayers and a bare, relaxed back. The lowest 2 are held. Its cell has 96 atoms.", "method": "Plane-wave PAW DFT, with a dipole correction, a 2×2 k-mesh and 0.03 eV of Gaussian smearing, from which the energies are extrapolated to none. r²SCAN+rVV10 (cutoff 570 eV) chose the structures. PBEsol (510 eV) and rev-vdW-DF2 (510 eV) relaxed those again wherever they give a value, with no wider search. All are on r²SCAN+rVV10's lattice. HSE06+D3(BJ) (510 eV) gives single points on r²SCAN+rVV10's structures. In the DFT code each final energy had a search for lower electronic states with collinear spins, which doesn't try every magnetic order. There is no spin–orbit, zero-point or thermal term, and no vibrations were calculated. The free atom is in each method's lowest state, which needn't be the real atom's.", "search": "The learned potentials PET-MAD-S v1.6.0 and PET-OMat-S v1.0.0 (with D3) and a third one relaxed 490 random, grown and altered starts, and any that split or came within 4.3 Å of its periodic image was dropped. r²SCAN+rVV10 at 450 eV on a 1×1 k-mesh shifted off Γ began to relax 20 of their low structures, and went on with 5, of which 2 had the full settings. A potential also chose some of the relaxations' steps, but every structure here ends on DFT's own forces (at most 0.06 eV/Å, or 0.08 in the other relaxed methods).", "definitions": "A cluster is heaped if an atom sits on top of others, or stands over 1.2 Å above one and clearly further from the slab, so an upright one counts. Any other is called flat, and can be tilted, puckered or even three-dimensional. Either may be a saddle. One under which a bond of the slab has parted counts apart, as reacted. Reactions, alloying and defects weren't searched for. But for their difference, the energies are of the lower of flat and heaped, and a positive binding is a gain.", "known_errors": "This method missed our own marks against measurements. In r²SCAN+rVV10, dimers' binding on metals had a median error of 47% (0.09 eV; always guessing the measured median gives 34%), too strong in 6 of 14, with the right sign in 10 of 11 changes over 0.1 eV. Lone atoms' binding, nearly all on metals, had a median error of 26% (0.53 eV; always guessing the measured median gives 15%), too strong in 21 of 26, with the right sign in 48 of 62 changes over 0.1 eV. Whether the flat cluster of six is the lower gave the observed wetting in 50 of 59 pairs, and wrongly said 'wets' in 9 and 'does not wet' in 0, while guessing that metals alone are wetted gets 50. No nitride, silica or passivated face was among these. A search of twice the effort from another seed, on 25 random pairs of this sort, ended over 0.1 eV lower for 8 of 129 structures and as much higher for 1 (by at most 1.2 eV, or 11% of that one's binding against free atoms). It found 6 forms that the first hadn't, and missed 3. With a denser mesh (and a metal one layer thicker) or a wider sheet, the binding per atom of 12 clusters of four against free atoms moved by at most 0.09 eV (2%). Heaped less flat moved by at most 0.11 eV (10% of its mean size), but for one case whose new search missed the lowest heap, by 2.0 eV.", "doubts": ["Some of these results are doubtful; see the notes after them."], "note": "Its flat form's atoms differ in height by 0.8 Å, so that form isn't a level layer.", "energies_eV": {"heaped less flat, for the whole cluster (positive if flat is lower)": {"r²SCAN+rVV10": 0.63, "PBEsol": 0.46, "rev-vdW-DF2": 0.54, "HSE06+D3(BJ)": 0.67}, "binding per atom, against lone adatoms": {"r²SCAN+rVV10": 1.54, "PBEsol": 1.55, "rev-vdW-DF2": 1.54, "HSE06+D3(BJ)": 1.35}, "binding of the last atom, against a lone adatom": {"r²SCAN+rVV10": 1.88, "PBEsol": 1.79, "rev-vdW-DF2": 1.75}, "energy per atom over the bulk metal": {"r²SCAN+rVV10": 2.2, "PBEsol": 2.31, "rev-vdW-DF2": 2.12}, "binding per atom, against free atoms": {"r²SCAN+rVV10": 5.38, "PBEsol": 6.07, "rev-vdW-DF2": 5.59, "HSE06+D3(BJ)": 5.09}, "binding against two clusters, of 2 and 2 atoms": {"r²SCAN+rVV10": 2.08, "PBEsol": 2.21, "rev-vdW-DF2": 1.96, "HSE06+D3(BJ)": 1.81}}, "agreement_on_the_sign": {"heaped less flat, for the whole cluster (positive if flat is lower)": "all 4 methods agree", "binding per atom, against lone adatoms": "all 4 methods agree"}, "structures_in_r²SCAN+rVV10": {"surface_cell_ang": [[10.56, 0.0], [-4.69, 8.77]], "flat": {"shape": "planar", "raised_atoms": 0, "distances_between_neighbours_ang": [2.38, 2.41, 2.41, 2.67], "each_atom's_nearest_in_the_slab_ang": ["N 2.06", "N 1.99", "N 2.06", "Al 2.70, Al 2.94"], "heights_over_the_clean_slab's_highest_atom_but_H_ang": [1.59, 1.66, 1.66, 2.42], "largest_move_of_a_slab_atom_but_H_ang": 0.33, "bader_charge_e": -1.1, "atoms'_Hirshfeld_moments_muB": [0.7, 0.6, 1.0, 1.4], "moment_of_the_cell_muB": 4.0, "highest_filled_and_lowest_empty_level_on_the_mesh_from_the_vacuum_eV": [-4.94, -4.35], "binding_within_the_cluster_lifted_off_and_frozen_eV": 11.55, "binding_of_that_frozen_cluster_to_the_slab_eV": 9.96, "distance_to_its_periodic_image_ang": 6.4, "atoms_from_its_middle_ang": ["Ir 0.56 -0.19 -0.24", "Ir 2.72 0.88 -0.18", "Ir -1.79 -1.46 -0.17", "Ir -1.49 0.77 0.59"], "nearest_slab_atoms_ang": ["N 3.72 0.13 -1.73", "N -1.71 -2.81 -1.73", "N 1.05 -1.36 -1.86", "Al -0.52 1.47 -1.83", "Al -3.11 0.02 -1.74", "Al 2.20 2.84 -1.76", "Al -0.68 -1.47 -2.66", "Al 2.05 0.01 -2.71", "N -1.54 0.18 -2.79", "N 1.15 1.64 -2.77", "Al 4.89 1.42 -2.59", "Al -3.43 -3.02 -2.57", "N -1.35 3.09 -1.84"]}, "heaped": {"shape": "three-dimensional", "raised_atoms": 1, "distances_between_neighbours_ang": [2.39, 2.41, 2.43, 2.52, 2.52], "each_atom's_nearest_in_the_slab_ang": ["N 2.10", "Al 3.55", "N 2.16", "N 2.16, Al 2.33"], "heights_over_the_clean_slab's_highest_atom_but_H_ang": [1.7, 3.42, 1.72, 1.95], "largest_move_of_a_slab_atom_but_H_ang": 0.33, "bader_charge_e": -0.76, "atoms'_Hirshfeld_moments_muB": [0.3, 1.1, -0.2, 0.7], "moment_of_the_cell_muB": 2.0, "highest_filled_and_lowest_empty_level_on_the_mesh_from_the_vacuum_eV": [-4.68, -3.93], "binding_within_the_cluster_lifted_off_and_frozen_eV": 12.13, "binding_of_that_frozen_cluster_to_the_slab_eV": 8.74, "distance_to_its_periodic_image_ang": 7.4, "atoms_from_its_middle_ang": ["Ir -0.76 -1.61 -0.50", "Ir -0.54 0.06 1.22", "Ir 1.28 -0.31 -0.48", "Ir 0.02 1.86 -0.25"], "nearest_slab_atoms_ang": ["N -0.43 -2.88 -2.15", "N 2.29 -1.32 -2.10", "N -0.03 2.98 -2.09", "Al 0.86 1.30 -2.35", "Al -1.83 -0.02 -2.09", "Al 0.61 -1.53 -2.99", "N -0.27 0.10 -3.20", "Al -2.12 -3.04 -2.98", "Al 3.43 -0.08 -2.98", "Al -1.67 2.76 -2.95", "N -2.95 -1.35 -3.02"]}}, "states_in_HSE06+D3(BJ)": {"flat": {"moment_of_the_cell_muB": 4.0, "highest_filled_and_lowest_empty_level_on_the_mesh_from_the_vacuum_eV": [-5.32, -3.82]}, "heaped": {"moment_of_the_cell_muB": 2.0, "highest_filled_and_lowest_empty_level_on_the_mesh_from_the_vacuum_eV": [-4.93, -3.37]}, "clean slab": {"band_edges_from_the_vacuum_on_a_2x2_mesh_through_Gamma_eV": [-6.3, -2.43]}, "D3's_part_of_heaped_less_flat_which_can_jump_with_coordination_eV": 0.18}, "lone_adatom": {"binding_against_the_free_atom_eV": {"r²SCAN+rVV10": 3.84, "PBEsol": 4.52, "rev-vdW-DF2": 4.04, "HSE06+D3(BJ)": 3.74}, "in_r²SCAN+rVV10": {"each_atom's_nearest_in_the_slab_ang": ["N 2.06, N 2.35"], "heights_over_the_clean_slab's_highest_atom_but_H_ang": [1.5], "largest_move_of_a_slab_atom_but_H_ang": 0.24, "bader_charge_e": -0.53, "atoms'_Hirshfeld_moments_muB": [0.8], "moment_of_the_cell_muB": 1.0, "highest_filled_and_lowest_empty_level_on_the_mesh_from_the_vacuum_eV": [-4.8, -3.4]}}, "free_atom's_unpaired_electrons": {"r²SCAN+rVV10": 3.0, "PBEsol": 3.0, "rev-vdW-DF2": 3.0, "HSE06+D3(BJ)": 3.0}, "bulk_metal_cohesive_energy_eV": {"r²SCAN+rVV10": 7.58, "PBEsol": 8.38, "rev-vdW-DF2": 7.71}, "clean_slab_in_r²SCAN+rVV10": {"band_edges_from_the_vacuum_on_a_2x2_mesh_through_Gamma_eV": [-5.83, -2.68]}, "other_runs": "Those of the lone adatom, the clean slab and the other references are in this pair's record of two atoms, and each smaller cluster's in its own.", "notes_on_the_results": {"doubts": ["With 4 Ir a learned potential gave a lower structure that came too near its periodic image, such as an endless chain, so a larger cell may hold a lower and longer shape."]}, "run_times": ["relaxations with a learned potential, and not DFT, 5 runs (100 atoms): 1 to 17 s each on one shared H100.", "search for a cluster's structures on the learned potential PET-MAD-S v1.6.0 (100 atoms): 622 s on 8 vCPUs (AMD EPYC).", "search for a cluster's structures on the learned potential PET-OMat-S v1.0.0 (100 atoms): 588 s on 8 vCPUs (AMD EPYC).", "r²SCAN+rVV10 points of a first look at a cluster, in the DFT code, 10 runs (100 atoms): 77 to 248 s each on 8 vCPUs (AMD EPYC, Intel Xeon).", "r²SCAN+rVV10 points of a first look at a cluster (first steps chosen on PET-MAD-S v1.6.0, corrected to them), in the DFT code, 6 runs (100 atoms): 97 to 237 s each on 8 vCPUs (AMD EPYC, Intel Xeon).", "r²SCAN+rVV10 points of a first look at a cluster (first steps chosen on PET-OMat-S v1.0.0, corrected to them), in the DFT code, 4 runs (100 atoms): 70 to 151 s each on 8 vCPUs (AMD EPYC, Intel Xeon).", "r²SCAN+rVV10 points that relax a cluster, in the DFT code, 3 runs (100 atoms): 32 to 634 s each on 8 vCPUs (AMD EPYC, Intel Xeon).", "r²SCAN+rVV10 points that relax a cluster (first steps chosen on PET-MAD-S v1.6.0, corrected to them), in the DFT code, 2 runs (100 atoms): 71 to 236 s each on 8 vCPUs (AMD EPYC, Intel Xeon).", "r²SCAN+rVV10 points that relax a cluster, with the search for lower states, in the DFT code, 2 runs (100 atoms): 755 to 1,694 s each on 16 vCPUs (Intel Xeon).", "PBEsol points that relax a cluster, with the search for lower states, in the DFT code, 2 runs (100 atoms): 128 to 222 s each on 16 vCPUs (AMD EPYC, Intel Xeon).", "rev-vdW-DF2 points that relax a cluster, with the search for lower states, in the DFT code, 2 runs (100 atoms): 270 to 290 s each on 16 vCPUs (Intel Xeon).", "HSE06+D3(BJ) single point of a cluster on its slab, with the search for lower states, in the DFT code, 2 runs (100 atoms): 53 to 100 s each on one H200.", "r²SCAN+rVV10 single points of a cluster lifted off its slab, with the search for lower states, in the DFT code, 2 runs (4 atoms): 356 to 948 s each on 8 vCPUs (AMD EPYC, Intel Xeon)."]}